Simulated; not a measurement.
{"material": "perovskite SrTiO₃ with 1 Ba for Sr in 4 formula units, stress-free", "wanted": "its energy against competing phases", "series": ["perovskite SrTiO₃ with n times 1 Ba for Sr, in the lowest arrangement found, stress-free: the share changes", "perovskite SrTiO₃ with n times 1 Ba for Sr, with its cations in a quasi-random order, stress-free: the share changes", "perovskite SrTiO₃ with 1 M for Sr in 4 formula units, stress-free: M changes"], "method": "Plane-wave PAW DFT in VASP 6.6.1 (a patched build, r10), at 0 K and without spin, in a neutral periodic cell, Sr₃BaTi₄O₁₂. It has a cutoff of 600 eV, mostly the GW potentials, a correction for Pulay stress, and 16 k-points, moved a quarter of a step off Γ. The learned potential PET-MAD searched for distortions from 34 shaken starts, and PBEsol relaxed its lowest minimum. Each functional relaxed the atoms and the lattice itself, and went on downhill wherever a vibration at Γ was unstable, alone or with a strain, whose stiffness was taken from the learned potential. So only distortions with this cell's period were tried. Each other phase has its own search and relaxations, in a cell and on a k-mesh of its own. HSE06's energies are for the r²SCAN+rVV10 structures, as PBEsol's on a fine k-mesh plus the hybrid's change from it on a coarse one.", "definitions": "A formula unit is that of the undoped host, SrTiO₃, with its share of any added or missing atoms. Energies have no zero-point or thermal part, and no surfaces. A cell's framework is the bonds of the cations on Ti's sites, up to 1.3 times each one's mean length. The cell counts as its phase while it keeps most of the ideal framework's bonds, gains few others, and keeps roughly its shape, so it may be tilted, distorted, or rebuilt around a dopant. Coordinations are Hoppe's effective ones. Other compounds of these elements, which weren't tried, may lie lower.", "known_errors": ["These energies have no check against measurements for such oxides.", "In four cases, finer k-meshes moved these energies by up to 1.5 meV per formula unit (6% of that difference), and HSE06's by up to 4 meV (1% of that one).", "A doped cell is one arrangement, and not an average over them. So the arrangement, and the cell's shape, can decide the sign of a change, and of a trend with the share.", "The learned potential slightly favours polar forms. Of the first 135 cells that were searched again from another seed, two ended lower, by 1 and 4 meV per formula unit. "], "a_formula_unit_could_split_into": {"perovskite SrTiO₃": 0.75, "perovskite BaTiO₃": 0.25}, "its energy over the compounds into which it could split, in meV per formula unit": {"r²SCAN+rVV10": 23.3, "PBEsol": 20.2, "LDA": 23.9, "HSE06": 21.5, "methods_agree_on_the_sign": "yes"}, "each_phase_in_r²SCAN+rVV10": {"perovskite": {"space_group": "Pm", "a_b_c_A": [3.928, 3.928, 3.917], "volume_per_formula_unit_A3": 60.43, "mean_bond_A_and_coordination": {"Ba": [2.797, 12.0], "Sr": [2.763, 11.9], "Ti": [1.952, 5.8]}, "framework's_bonds": {"ideal": 24, "lost": 0, "new": 0}, "largest_shift_from_an_ideal_site_A": 0.11, "HSE06_gap_eV": 3.49}, "perovskite SrTiO₃": {"space_group": "Cc", "a_b_c_A": [3.899, 3.899, 3.894], "volume_per_formula_unit_A3": 59.2, "mean_bond_A_and_coordination": {"Sr": [2.743, 11.7], "Ti": [1.949, 5.9]}, "framework's_bonds": {"ideal": 24, "lost": 0, "new": 0}, "largest_shift_from_an_ideal_site_A": 0.13, "HSE06_gap_eV": 3.49}, "perovskite BaTiO₃": {"space_group": "R3m", "a_b_c_A": [4.005, 4.005, 4.007], "volume_per_formula_unit_A3": 64.27, "mean_bond_A_and_coordination": {"Ba": [2.829, 11.9], "Ti": [1.952, 5.1]}, "framework's_bonds": {"ideal": 24, "lost": 0, "new": 0}, "largest_shift_from_an_ideal_site_A": 0.19, "HSE06_gap_eV": 3.87}}, "run_times": ["a search with the learned potential PET-MAD, 3 runs (20 atoms): 78 to 157 s each on 16 vCPUs (AMD EPYC, Intel Xeon).", "PBEsol relaxation in VASP, 8 runs (20 atoms): 125 to 316 s each on 16 vCPUs (AMD EPYC, Intel Xeon).", "PBEsol forces on displaced atoms in VASP, 8 runs (20 atoms): 679 to 1,289 s each on 16 vCPUs (AMD EPYC, Intel Xeon).", "r²SCAN+rVV10 relaxation in VASP, 4 runs (20 atoms): 293 to 1,237 s each on 16 vCPUs (AMD EPYC, Intel Xeon).", "PBEsol permittivity and Born charges by perturbation theory in VASP, 4 runs (20 atoms): 789 to 1,308 s each on 16 vCPUs (AMD EPYC, Intel Xeon).", "r²SCAN+rVV10 forces on displaced atoms in VASP, 9 runs (20 atoms): 593 to 859 s each on 16 vCPUs (AMD EPYC, Intel Xeon).", "r²SCAN+rVV10 relaxation under constant forces in VASP, 3 runs (20 atoms): 976 to 1,207 s each on 16 vCPUs (AMD EPYC, Intel Xeon).", "r²SCAN+rVV10 levels on a fine mesh in VASP (20 atoms): 556 s on 16 vCPUs (AMD EPYC).", "PBEsol relaxation under constant forces in VASP, 2 runs (20 atoms): 257 to 489 s each on 16 vCPUs (AMD EPYC).", "PBEsol levels on a fine mesh in VASP, 4 runs (20 atoms): 176 to 291 s each on 16 vCPUs (AMD EPYC).", "LDA relaxation in VASP, 3 runs (20 atoms): 174 to 856 s each on 16 vCPUs (AMD EPYC, Intel Xeon).", "LDA forces on displaced atoms in VASP, 4 runs (20 atoms): 135 to 547 s each on 16 vCPUs (AMD EPYC, Intel Xeon).", "LDA permittivity and Born charges by perturbation theory in VASP (20 atoms): 636 s on 16 vCPUs (AMD EPYC).", "LDA relaxation under constant forces in VASP (20 atoms): 425 s on 16 vCPUs (AMD EPYC).", "LDA levels on a fine mesh in VASP (20 atoms): 201 s on 16 vCPUs (AMD EPYC).", "HSE06 single point in VASP, 3 runs (20 atoms): 311 to 410 s each on 32 vCPUs (AMD EPYC, Intel Xeon).", "dielectric-dependent hybrid single point in VASP (20 atoms): 299 s on 32 vCPUs (AMD EPYC)."]}